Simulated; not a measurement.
{"material": "amorphous Mg₅₃Si₄₇ oxynitride with 5% N", "family": "silicate, aluminate and oxynitride glasses", "design": {"Al": 0, "Mg": 53, "Sr": 0, "La": 0, "Y": 0, "Sc": 0, "Ta": 0, "Ti": 0, "nitrogen": 5}, "nominal_atomic_percent": {"Mg": 21.77, "Si": 19.31, "O": 55.97, "N": 2.95}, "method": "One small cell of this glass, which a learned potential quenched from the melt. r²SCAN in the DFT code relaxed the atoms without spin, in a cell whose volume the potential had set, and HSE06 was run on the result. A gap lies between a cell's highest filled and lowest empty levels at Γ, so tail and defect states count. The formation energy is from the elements' crystals and O₂ and N₂ molecules, with no correction. The quench is many orders of magnitude faster than any real melt's, and the glass has no hydrogen or pores, so a deposited film may be denser or lighter. This composition may crystallise, unmix or lose nitrogen when it is really melted.", "check_against_measurements": "None of these values has been checked against measurements.", "atoms_in_the_cell": {"Mg": 17, "N": 2, "O": 44, "Si": 15}, "shows_crystalline_order": false, "formation_energy_ev_per_atom": -2.817, "r2scan_gap_ev": 4.197, "hse06_gap_ev": 5.178, "relaxation": {"converged": true, "steps": 8, "energy_change_ev": -0.086, "largest_force_left_ev_per_angstrom": 0.024}, "structure_from_the_learned_potential": {"cubic_cell_side_angstrom": 9.874, "positions_angstrom": {"Mg": [[7.127, 3.894, 4.421], [5.572, 8.914, 6.646], [0.39, 9.135, 2.902], [3.336, 2.707, 9.35], [7.51, 7.903, 4.712], [4.833, 7.688, 0.936], [8.919, 1.039, 5.267], [8.054, 2.503, 1.148], [5.745, 2.36, 6.583], [2.568, 1.55, 4.58], [2.968, 7.855, 3.419], [9.39, 6.37, 2.229], [4.605, 2.866, 2.883], [0.729, 9.053, 6.383], [0.373, 1.209, 9.629], [5.431, 0.629, 0.962], [1.009, 7.69, 0.405]], "N": [[3.217, 6.939, 9.67], [8.204, 0.751, 9.801]], "O": [[6.125, 9.353, 4.714], [0.491, 1.965, 4.161], [8.411, 3.378, 2.904], [2.18, 0.651, 6.255], [3.81, 9.098, 7.786], [2.115, 1.223, 8.83], [6.56, 0.61, 7.42], [2.731, 0.062, 3.27], [7.192, 1.923, 4.983], [8.361, 6.002, 6.589], [1.351, 8.165, 8.198], [4.698, 1.755, 4.793], [9.626, 4.19, 7.976], [1.998, 4.344, 9.327], [3.29, 6.641, 6.98], [9.128, 3.906, 5.307], [6.086, 5.921, 1.063], [6.204, 7.134, 6.186], [6.334, 4.317, 6.218], [2.924, 5.81, 4.373], [6.079, 1.396, 2.624], [9.825, 3.032, 0.411], [1.073, 5.523, 6.18], [3.596, 1.908, 1.322], [7.964, 8.501, 8.569], [9.188, 9.067, 4.636], [2.945, 5.128, 1.802], [8.994, 8.241, 1.273], [0.03, 5.765, 0.366], [1.211, 0.278, 1.271], [5.649, 4.504, 3.255], [4.833, 7.135, 2.864], [1.275, 7.423, 2.419], [3.827, 9.337, 0.974], [6.443, 5.648, 8.461], [2.872, 3.291, 3.686], [4.389, 4.44, 9.617], [0.731, 4.687, 3.255], [6.675, 3.393, 0.178], [9.25, 0.582, 7.179], [4.179, 1.933, 7.691], [1.905, 7.946, 5.224], [6.391, 8.82, 0.822], [7.497, 6.414, 3.324]], "Si": [[6.012, 4.785, 9.744], [7.968, 0.255, 8.137], [0.328, 4.373, 9.509], [9.722, 3.388, 3.814], [5.995, 6.007, 2.742], [2.386, 4.737, 3.264], [3.079, 5.344, 0.199], [2.908, 7.7, 8.188], [9.526, 4.908, 6.552], [2.787, 0.469, 1.673], [2.267, 6.482, 5.723], [6.042, 1.007, 4.22], [3.039, 0.764, 7.596], [6.725, 5.764, 6.86], [7.9, 8.949, 0.321]]}}, "structure_relaxed_by_dft": {"cubic_cell_side_angstrom": 9.874, "positions_angstrom": {"Mg": [[7.12, 3.898, 4.419], [5.596, 8.932, 6.63], [0.44, 9.14, 2.958], [3.329, 2.684, 9.358], [7.499, 7.94, 4.646], [4.832, 7.661, 0.94], [8.901, 1.05, 5.304], [8.081, 2.537, 1.113], [5.752, 2.382, 6.588], [2.544, 1.563, 4.594], [2.97, 7.858, 3.393], [9.398, 6.368, 2.208], [4.574, 2.872, 2.884], [0.736, 9.052, 6.385], [0.373, 1.186, 9.595], [5.401, 0.565, 1.06], [1.02, 7.71, 0.413]], "N": [[3.216, 6.928, 9.666], [8.203, 0.735, 9.817]], "O": [[6.122, 9.379, 4.695], [0.465, 1.973, 4.186], [8.396, 3.372, 2.903], [2.189, 0.65, 6.263], [3.831, 9.076, 7.785], [2.132, 1.193, 8.84], [6.594, 0.626, 7.382], [2.619, 0.088, 3.281], [7.177, 1.935, 4.994], [8.349, 6.01, 6.642], [1.372, 8.173, 8.192], [4.678, 1.764, 4.8], [9.664, 4.166, 7.97], [2.04, 4.318, 9.301], [3.284, 6.599, 6.98], [9.098, 3.935, 5.306], [6.105, 5.948, 1.062], [6.217, 7.156, 6.144], [6.329, 4.345, 6.213], [2.913, 5.816, 4.357], [6.073, 1.432, 2.638], [0.008, 3.01, 0.404], [1.039, 5.577, 6.156], [3.592, 1.864, 1.328], [7.924, 8.507, 8.556], [9.191, 9.083, 4.652], [2.931, 5.1, 1.796], [8.986, 8.198, 1.246], [0.074, 5.747, 0.362], [1.185, 0.218, 1.233], [5.655, 4.488, 3.228], [4.848, 7.128, 2.882], [1.273, 7.43, 2.422], [3.8, 9.279, 1.089], [6.339, 5.736, 8.43], [2.853, 3.29, 3.685], [4.422, 4.404, 9.675], [0.714, 4.68, 3.259], [6.8, 3.488, 0.084], [9.273, 0.574, 7.211], [4.198, 1.91, 7.708], [1.941, 7.964, 5.22], [6.382, 8.801, 0.835], [7.496, 6.399, 3.326]], "Si": [[6.036, 4.833, 9.733], [7.973, 0.26, 8.144], [0.369, 4.355, 9.5], [9.702, 3.398, 3.824], [5.998, 5.994, 2.743], [2.364, 4.731, 3.265], [3.099, 5.327, 0.195], [2.914, 7.679, 8.175], [9.518, 4.918, 6.558], [2.735, 0.451, 1.683], [2.278, 6.493, 5.706], [6.025, 1.037, 4.227], [3.052, 0.752, 7.601], [6.712, 5.794, 6.849], [7.893, 8.924, 0.312]]}}, "run_times": ["a learned potential's quench at 7 K/ps in LAMMPS, 4 melts to a run, 4 runs (399 to 402 atoms): 3,713 to 4,321 s each on 4 vCPUs (AMD EPYC).", "a learned potential's quench of 6 small cells in LAMMPS (78 atoms): 235 s on 4 vCPUs (AMD EPYC).", "r²SCAN relaxation, 6 runs (78 to 80 atoms): 22 to 60 s each on 16 vCPUs (AMD EPYC, Intel Xeon).", "r²SCAN single point, 6 runs (78 to 80 atoms): 6 to 27 s each on 16 vCPUs (AMD EPYC, Intel Xeon).", "HSE06 single point, 6 runs (78 to 80 atoms): 14 to 36 s each on 16 vCPUs (AMD EPYC, Intel Xeon)."]}